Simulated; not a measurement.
{"material": "Fm-3m SrTe(100) on I4₁/amd TiO₂(112)", "family": "junctions of semiconductors and insulators", "design": {"substrate": "TiO2 I4_1/amd", "film": "SrTe", "fit": 1}, "method": "One abrupt interface between two stoichiometric slabs in vacuum, at 0 K, with the film strained to the substrate. Indices are on the axes of each space group's standard setting. Each crystal was relaxed beforehand in r²SCAN+rVV10 in VASP. The learned potential PET-MAD ranked its faces and endings, and with D3 chose the arrangement, and but for magnetic metals and some other magnets set the film's thinning and inner displacements and each slab's far face, which DFT holds as they are. r²SCAN+rVV10 in our DFT code (PAW, 480 eV, dipole correction) relaxed up to 6 Å on each side of the interface, and the same atoms of each slab alone, for up to three pairs of endings. The values are those of the pair with the highest work of separation less the cost of its two cuts, which is the potential's less what the bare slabs gain in DFT. Band edges are those of the unstrained bulk crystals in HSE06, plus any spin–orbit shift from r²SCAN in VASP, lined up by the atoms' potentials in each slab's middle, and followed to the interface along any field there.", "check_against_measurements": {"summary": "The valence offsets were compared with published measurements on 103 pairs, whatever face was measured, and the conduction offsets on 40, many of them derived from measured gaps. They were 0.91 and 0.93 eV off (root mean square). Half of the valence offsets were within 0.38 eV, but 19 missed by over 1 eV, and the worst by 3.9 eV. Sorted afterwards, those with a face that is said to be made neutral by a partly filled plane, or with a warning of a field, did no better than predicting no change, and those with a gap of over 6 eV were about 1.2 eV off. The work and the dipole are unchecked. About a fifth of the library was added after this comparison: most of its magnets, ordered alloys and semimetals, every crystal of over 24 atoms, and those with Pr, Nd or a noble gas.", "properties": {"valence offset": {"bar": "missed, with a mean error in a change of 0.92 eV, against a bar of 0.35 and 1.76 for predicting no change", "least_change_taken_as_resolved": "0.95 eV"}, "conduction offset": {"bar": "missed, with a mean error in a change of 0.70 eV, against a bar of 0.35 and 1.42 for predicting no change", "least_change_taken_as_resolved": "0.95 eV"}}}, "known_limit": "Our DFT code often warns that a k-mesh, which is shifted off Γ, lacks the crystal's symmetry. For 107 bulk crystals with that warning, the HSE06 gaps were within 0.1 eV of VASP's. Its effect on the slabs is untested.", "warnings": ["Nothing tests how far the two crystals would react in time, or whether this interface could be grown. Other faces, endings or oxygen contents can give very different values."], "substrate": {"formula": "TiO2", "space_group": "I4_1/amd", "lattice_lengths_A": [3.785, 3.785, 9.516], "face": "(112)", "cells_in_the_ending": 1, "outer_planes_before_relaxing": "O₂, Ti₂ at 1.0 Å, O₂ at 1.9 Å, O₂ at 2.3 Å", "on_the_relaxed_bare_face": "each element's outermost atom lies at a depth of 0.0 Å for O and 1.0 Å for Ti", "hse06_gap_eV": 3.59, "r2scan_rvv10_gap_without_spin_orbit_coupling_eV": 2.48, "spin_orbit_coupling_included": false, "bare_ionisation_energy_eV": 8.77, "bare_electron_affinity_eV": 5.17}, "film": {"formula": "SrTe", "space_group": "Fm-3m", "lattice_lengths_A": [6.679, 6.679, 6.679], "face": "(100)", "cells_in_the_ending": 1, "outer_planes_before_relaxing": "SrTe, SrTe at 3.3 Å", "on_the_relaxed_bare_face": "each element's outermost atom lies at a depth of 0.0 Å for Te and 0.1 Å for Sr", "note": "The lattice lengths are the unstrained crystal's, and the bare levels the strained film's.", "hse06_gap_eV": 2.2, "r2scan_rvv10_gap_without_spin_orbit_coupling_eV": 2.1, "spin_orbit_coupling_included": true, "bare_ionisation_energy_eV": 4.67, "bare_electron_affinity_eV": 2.48}, "fit": "5 cells of SrTe(100) on 4 of TiO₂(112), with [031] along [1-10], in 116.9 Å² and 252 atoms; the film is strained by +3.4% and +1.4% in the plane and −0.5% along its normal", "values": {"valence_offset_eV": 3.07, "conduction_offset_eV": 1.68, "work_of_separation_J_per_m2": 0.46, "shortest_distance_across_A": 2.36, "interface_dipole_eV": -1.02, "alignment": "staggered (type II), with the lower conduction edge in TiO₂ and the higher valence edge in SrTe"}, "standard_errors": {}, "definitions": {"valence_offset_eV": "The film's valence edge less the substrate's.", "conduction_offset_eV": "The film's conduction edge less the substrate's.", "work_of_separation_J_per_m2": "The energy to part the interface into two relaxed slabs, with the film still strained.", "shortest_distance_across_A": "The shortest distance between an atom of the substrate and one of the film.", "interface_dipole_eV": "How far joining raises the film's levels against the substrate's, from where a common vacuum level puts them."}, "search": ["the learned potential PET-MAD, with D3's dispersion, relaxed 32 placings, and has a work of separation of 0.55 J/m² for this one", "TiO₂ ends, before relaxing and in one cell of its face, in O₂, Ti₂ at 1.0 Å, O₂ at 1.9 Å, O₂ at 2.3 Å", "SrTe ends, before relaxing and in one cell of its face, in SrTe, SrTe at 3.3 Å"], "other_endings": [], "bonding": "shortest distance across 2.36 Å (Sr–O, the film's atom first); contacts within 1.17 times their covalent radii and 0.7 Å of both atoms' shortest: Sr–O 6.0 per nm² at 2.36–2.68 Å, Te–Ti 2.6 per nm² at 2.97–3.15 Å", "structure": {"cell_A": [[10.706, 0.0, 0.0], [0.0, 10.919, 0.0], [0.0, 0.0, 50.4]], "symbols": "O O Ti Ti O O O O Ti Ti O O O O Ti Ti O O O O Ti Ti O O O O Ti Ti O O O O Ti Ti O O O O Ti Ti O O O O Ti Ti O O O O Ti Ti O O O O Ti Ti O O O O Ti Ti O O O O Ti Ti O O O O Ti Ti O O O O Ti Ti O O O O Ti Ti O O O O Ti Ti O O O O Ti Ti O O O O Ti Ti O O O O Ti Ti O O O O Ti Ti O O O O Ti Ti O O O O Ti Ti O O O O Ti Ti O O O O Ti Ti O O O O Ti Ti O O O O Ti Ti O O O O Ti Ti O O O O Ti Ti O O O O Ti Ti O O O O Ti Ti O O O O Ti Ti O O O O Ti Ti O O Sr Te Sr Te Sr Te Sr Te Sr Te Sr Te Sr Te Sr Te Sr Te Sr Te Sr Te Sr Te Sr Te Sr Te Sr Te Sr Te Sr Te Sr Te Sr Te Sr Te Sr Te Sr Te Sr Te Sr Te Sr Te Sr Te Sr Te Sr Te Sr Te Sr Te", "substrate_atoms": 192, "positions_from_the_learned_potential_A": [[4.09, 4.95, 6.66], [5.28, 2.22, 6.66], [4.23, 1.0, 7.65], [5.14, 3.73, 7.65], [5.42, 5.61, 8.64], [3.95, 2.88, 8.64], [1.33, 3.52, 8.91], [2.68, 0.79, 8.9], [1.42, 5.18, 9.93], [2.59, 2.45, 9.93], [2.69, 4.19, 10.9], [1.33, 1.46, 10.9], [3.99, 2.12, 11.28], [5.38, 4.85, 11.28], [4.01, 3.83, 12.24], [5.35, 1.1, 12.24], [5.35, 2.83, 13.22], [4.01, 0.1, 13.22], [1.34, 0.79, 13.6], [2.68, 3.52, 13.6], [1.34, 2.52, 14.58], [2.68, 5.25, 14.58], [2.68, 1.52, 15.55], [1.34, 4.25, 15.55], [4.01, 4.94, 15.94], [5.35, 2.21, 15.94], [4.01, 1.21, 16.91], [5.35, 3.94, 16.91], [5.35, 0.21, 17.88], [4.01, 2.94, 17.88], [1.34, 3.62, 18.27], [2.68, 0.9, 18.27], [1.34, 5.35, 19.24], [2.68, 2.62, 19.24], [2.7, 4.33, 20.24], [1.35, 1.59, 20.27], [4.04, 2.25, 20.6], [5.38, 4.94, 20.61], [4.08, 3.95, 21.56], [5.3, 1.25, 21.58], [5.26, 2.91, 22.69], [4.02, 0.16, 22.57], [1.31, 0.87, 22.99], [2.66, 3.52, 22.82], [1.65, 2.66, 24.03], [2.53, 5.43, 23.71], [2.95, 1.41, 24.79], [1.67, 4.27, 24.94], [4.09, 10.41, 6.66], [5.28, 7.68, 6.66], [4.23, 6.46, 7.65], [5.14, 9.19, 7.65], [5.42, 0.15, 8.64], [3.95, 8.34, 8.64], [1.33, 8.97, 8.91], [2.68, 6.24, 8.9], [1.42, 10.64, 9.93], [2.59, 7.91, 9.93], [2.69, 9.65, 10.9], [1.33, 6.92, 10.9], [3.99, 7.58, 11.28], [5.38, 10.31, 11.28], [4.01, 9.29, 12.24], [5.35, 6.56, 12.24], [5.35, 8.29, 13.22], [4.01, 5.56, 13.22], [1.34, 6.25, 13.6], [2.68, 8.98, 13.6], [1.34, 7.98, 14.58], [2.68, 10.71, 14.58], [2.68, 6.98, 15.55], [1.34, 9.71, 15.55], [4.01, 10.4, 15.94], [5.35, 7.67, 15.94], [4.01, 6.67, 16.91], [5.35, 9.4, 16.91], [5.35, 5.67, 17.88], [4.01, 8.4, 17.88], [1.34, 9.08, 18.27], [2.68, 6.35, 18.27], [1.34, 10.81, 19.24], [2.68, 8.08, 19.24], [2.69, 9.8, 20.23], [1.25, 7.1, 20.17], [3.94, 7.66, 20.61], [5.37, 10.43, 20.61], [4.05, 9.46, 21.51], [5.31, 6.68, 21.51], [5.26, 8.35, 22.53], [4.11, 5.6, 22.65], [1.37, 6.32, 22.72], [2.73, 9.01, 22.9], [1.49, 8.13, 23.83], [2.51, 10.83, 23.84], [2.47, 6.86, 24.87], [1.3, 9.66, 24.83], [9.44, 4.95, 6.66], [10.63, 2.22, 6.66], [9.58, 1.0, 7.65], [10.49, 3.73, 7.65], [0.07, 5.61, 8.64], [9.3, 2.88, 8.64], [6.69, 3.52, 8.91], [8.03, 0.79, 8.9], [6.77, 5.18, 9.93], [7.95, 2.45, 9.93], [8.04, 4.19, 10.9], [6.68, 1.46, 10.9], [9.34, 2.12, 11.28], [0.02, 4.85, 11.28], [9.37, 3.83, 12.24], [10.71, 1.1, 12.24], [10.71, 2.83, 13.22], [9.37, 0.1, 13.22], [6.69, 0.79, 13.6], [8.03, 3.52, 13.6], [6.69, 2.52, 14.58], [8.03, 5.25, 14.58], [8.03, 1.52, 15.55], [6.69, 4.25, 15.55], [9.37, 4.94, 15.94], [10.71, 2.21, 15.94], [9.37, 1.21, 16.91], [10.71, 3.94, 16.91], [10.71, 0.21, 17.88], [9.37, 2.94, 17.88], [6.69, 3.62, 18.27], [8.03, 0.9, 18.27], [6.69, 5.35, 19.24], [8.03, 2.62, 19.24], [8.12, 4.36, 20.13], [6.66, 1.6, 20.23], [9.4, 2.27, 20.64], [0.01, 5.0, 20.62], [9.48, 3.99, 21.59], [10.65, 1.31, 21.64], [10.69, 2.93, 22.73], [9.38, 0.25, 22.66], [6.73, 0.96, 22.83], [7.89, 3.69, 22.54], [6.93, 2.87, 23.72], [7.94, 5.71, 23.89], [8.03, 1.76, 24.75], [7.32, 4.32, 24.89], [9.44, 10.41, 6.66], [10.63, 7.68, 6.66], [9.58, 6.46, 7.65], [10.49, 9.19, 7.65], [0.07, 0.15, 8.64], [9.3, 8.34, 8.64], [6.69, 8.97, 8.91], [8.03, 6.24, 8.9], [6.77, 10.64, 9.93], [7.95, 7.91, 9.93], [8.04, 9.65, 10.9], [6.68, 6.92, 10.9], [9.34, 7.58, 11.28], [0.02, 10.31, 11.28], [9.37, 9.29, 12.24], [10.71, 6.56, 12.24], [10.71, 8.29, 13.22], [9.37, 5.56, 13.22], [6.69, 6.25, 13.6], [8.03, 8.98, 13.6], [6.69, 7.98, 14.58], [8.03, 10.71, 14.58], [8.03, 6.98, 15.55], [6.69, 9.71, 15.55], [9.37, 10.4, 15.94], [10.71, 7.67, 15.94], [9.37, 6.67, 16.91], [10.71, 9.4, 16.91], [10.71, 5.67, 17.88], [9.37, 8.4, 17.88], [6.69, 9.08, 18.27], [8.03, 6.35, 18.27], [6.69, 10.81, 19.24], [8.03, 8.08, 19.24], [8.05, 9.81, 20.26], [6.6, 7.09, 20.17], [9.28, 7.72, 20.67], [0.03, 10.45, 20.66], [9.41, 9.53, 21.59], [10.62, 6.76, 21.53], [10.69, 8.37, 22.62], [9.48, 5.67, 22.74], [6.75, 6.38, 22.72], [8.13, 9.14, 23.01], [6.7, 8.35, 23.73], [7.8, 0.07, 23.96], [7.44, 7.17, 24.96], [6.38, 9.89, 24.59], [1.15, 2.11, 43.61], [2.22, 5.39, 43.74], [2.23, 5.39, 40.42], [1.15, 2.11, 40.38], [1.15, 2.11, 37.09], [2.22, 5.39, 37.09], [2.22, 5.39, 33.77], [1.15, 2.11, 33.77], [1.1, 2.12, 30.39], [2.2, 5.4, 30.5], [2.18, 5.49, 27.12], [0.9, 2.07, 27.15], [3.3, 8.66, 43.61], [4.36, 1.02, 43.74], [4.37, 1.02, 40.42], [3.29, 8.66, 40.38], [3.29, 8.66, 37.09], [4.36, 1.02, 37.09], [4.36, 1.02, 33.77], [3.29, 8.66, 33.77], [3.34, 8.69, 30.45], [4.35, 1.04, 30.5], [4.18, 1.1, 27.13], [3.55, 8.8, 27.25], [7.58, 10.85, 43.61], [8.65, 3.2, 43.74], [8.65, 3.21, 40.42], [7.57, 10.85, 40.38], [7.57, 10.85, 37.09], [8.64, 3.2, 37.09], [8.64, 3.2, 33.77], [7.57, 10.85, 33.77], [7.61, 10.85, 30.42], [8.6, 3.21, 30.45], [8.46, 3.13, 26.93], [7.79, 10.7, 27.23], [9.72, 6.48, 43.61], [0.08, 9.75, 43.74], [0.09, 9.76, 40.42], [9.72, 6.48, 40.38], [9.71, 6.48, 37.09], [0.08, 9.76, 37.09], [0.08, 9.76, 33.77], [9.71, 6.48, 33.77], [9.74, 6.44, 30.38], [0.12, 9.73, 30.52], [0.28, 9.7, 27.17], [9.8, 6.43, 27.06], [5.44, 4.29, 43.61], [6.51, 7.57, 43.74], [6.51, 7.57, 40.42], [5.43, 4.29, 40.38], [5.43, 4.3, 37.09], [6.5, 7.57, 37.09], [6.5, 7.57, 33.77], [5.43, 4.3, 33.77], [5.39, 4.28, 30.42], [6.55, 7.54, 30.55], [6.61, 7.53, 27.27], [5.21, 4.24, 27.18]], "relaxed_positions_A": [[4.09, 4.95, 6.66], [5.28, 2.22, 6.66], [4.23, 1.0, 7.65], [5.14, 3.73, 7.65], [5.42, 5.61, 8.64], [3.95, 2.88, 8.64], [1.33, 3.52, 8.91], [2.68, 0.79, 8.9], [1.42, 5.18, 9.93], [2.59, 2.45, 9.93], [2.69, 4.19, 10.9], [1.33, 1.46, 10.9], [3.99, 2.12, 11.28], [5.38, 4.85, 11.28], [4.01, 3.83, 12.24], [5.35, 1.1, 12.24], [5.35, 2.83, 13.22], [4.01, 0.1, 13.22], [1.34, 0.79, 13.6], [2.68, 3.52, 13.6], [1.34, 2.52, 14.58], [2.68, 5.25, 14.58], [2.68, 1.52, 15.55], [1.34, 4.25, 15.55], [4.01, 4.94, 15.94], [5.35, 2.21, 15.94], [4.01, 1.21, 16.91], [5.35, 3.94, 16.91], [5.35, 0.21, 17.88], [4.01, 2.94, 17.88], [1.34, 3.62, 18.27], [2.68, 0.9, 18.27], [1.34, 5.35, 19.24], [2.68, 2.62, 19.24], [2.7, 4.35, 20.2], [1.37, 1.59, 20.26], [4.05, 2.28, 20.58], [5.4, 4.97, 20.63], [4.06, 3.98, 21.55], [5.31, 1.26, 21.59], [5.21, 2.93, 22.69], [4.02, 0.17, 22.55], [1.31, 0.92, 22.99], [2.63, 3.59, 22.78], [1.68, 2.69, 24.05], [2.57, 5.49, 23.69], [2.99, 1.45, 24.74], [1.78, 4.33, 24.93], [4.09, 10.41, 6.66], [5.28, 7.68, 6.66], [4.23, 6.46, 7.65], [5.14, 9.19, 7.65], [5.42, 0.15, 8.64], [3.95, 8.34, 8.64], [1.33, 8.97, 8.91], [2.68, 6.24, 8.9], [1.42, 10.64, 9.93], [2.59, 7.91, 9.93], [2.69, 9.65, 10.9], [1.33, 6.92, 10.9], [3.99, 7.58, 11.28], [5.38, 10.31, 11.28], [4.01, 9.29, 12.24], [5.35, 6.56, 12.24], [5.35, 8.29, 13.22], [4.01, 5.56, 13.22], [1.34, 6.25, 13.6], [2.68, 8.98, 13.6], [1.34, 7.98, 14.58], [2.68, 10.71, 14.58], [2.68, 6.98, 15.55], [1.34, 9.71, 15.55], [4.01, 10.4, 15.94], [5.35, 7.67, 15.94], [4.01, 6.67, 16.91], [5.35, 9.4, 16.91], [5.35, 5.67, 17.88], [4.01, 8.4, 17.88], [1.34, 9.08, 18.27], [2.68, 6.35, 18.27], [1.34, 10.81, 19.24], [2.68, 8.08, 19.24], [2.68, 9.81, 20.2], [1.26, 7.1, 20.16], [3.99, 7.7, 20.57], [5.36, 10.44, 20.6], [4.02, 9.45, 21.48], [5.42, 6.69, 21.59], [5.17, 8.37, 22.58], [4.16, 5.63, 22.66], [1.36, 6.36, 22.72], [2.64, 9.06, 22.83], [1.46, 8.15, 23.82], [2.52, 10.85, 23.8], [2.53, 6.94, 24.81], [1.31, 9.7, 24.81], [9.44, 4.95, 6.66], [10.63, 2.22, 6.66], [9.58, 1.0, 7.65], [10.49, 3.73, 7.65], [0.07, 5.61, 8.64], [9.3, 2.88, 8.64], [6.69, 3.52, 8.91], [8.03, 0.79, 8.9], [6.77, 5.18, 9.93], [7.95, 2.45, 9.93], [8.04, 4.19, 10.9], [6.68, 1.46, 10.9], [9.34, 2.12, 11.28], [0.02, 4.85, 11.28], [9.37, 3.83, 12.24], [10.71, 1.1, 12.24], [10.71, 2.83, 13.22], [9.37, 0.1, 13.22], [6.69, 0.79, 13.6], [8.03, 3.52, 13.6], [6.69, 2.52, 14.58], [8.03, 5.25, 14.58], [8.03, 1.52, 15.55], [6.69, 4.25, 15.55], [9.37, 4.94, 15.94], [10.71, 2.21, 15.94], [9.37, 1.21, 16.91], [10.71, 3.94, 16.91], [10.71, 0.21, 17.88], [9.37, 2.94, 17.88], [6.69, 3.62, 18.27], [8.03, 0.9, 18.27], [6.69, 5.35, 19.24], [8.03, 2.62, 19.24], [8.12, 4.37, 20.1], [6.67, 1.6, 20.21], [9.45, 2.29, 20.58], [0.0, 5.03, 20.6], [9.47, 4.0, 21.62], [10.64, 1.33, 21.63], [10.68, 2.97, 22.71], [9.36, 0.3, 22.65], [6.71, 1.02, 22.82], [7.89, 3.49, 22.42], [6.89, 2.93, 23.67], [8.07, 5.95, 24.1], [7.92, 1.84, 24.78], [7.44, 4.46, 24.75], [9.44, 10.41, 6.66], [10.63, 7.68, 6.66], [9.58, 6.46, 7.65], [10.49, 9.19, 7.65], [0.07, 0.15, 8.64], [9.3, 8.34, 8.64], [6.69, 8.97, 8.91], [8.03, 6.24, 8.9], [6.77, 10.64, 9.93], [7.95, 7.91, 9.93], [8.04, 9.65, 10.9], [6.68, 6.92, 10.9], [9.34, 7.58, 11.28], [0.02, 10.31, 11.28], [9.37, 9.29, 12.24], [10.71, 6.56, 12.24], [10.71, 8.29, 13.22], [9.37, 5.56, 13.22], [6.69, 6.25, 13.6], [8.03, 8.98, 13.6], [6.69, 7.98, 14.58], [8.03, 10.71, 14.58], [8.03, 6.98, 15.55], [6.69, 9.71, 15.55], [9.37, 10.4, 15.94], [10.71, 7.67, 15.94], [9.37, 6.67, 16.91], [10.71, 9.4, 16.91], [10.71, 5.67, 17.88], [9.37, 8.4, 17.88], [6.69, 9.08, 18.27], [8.03, 6.35, 18.27], [6.69, 10.81, 19.24], [8.03, 8.08, 19.24], [8.02, 9.81, 20.27], [6.62, 7.1, 20.15], [9.29, 7.75, 20.65], [0.01, 10.47, 20.67], [9.38, 9.56, 21.64], [10.61, 6.76, 21.52], [10.63, 8.38, 22.63], [9.43, 5.67, 22.7], [6.87, 6.54, 22.73], [8.12, 9.19, 23.11], [6.59, 8.47, 23.76], [7.76, 0.13, 24.01], [7.09, 7.29, 25.06], [6.26, 10.06, 24.53], [1.14, 2.12, 43.56], [2.21, 5.4, 43.69], [2.22, 5.4, 40.37], [1.14, 2.12, 40.33], [1.14, 2.12, 37.04], [2.21, 5.4, 37.04], [2.21, 5.4, 33.72], [1.14, 2.12, 33.72], [1.1, 2.13, 30.35], [2.17, 5.41, 30.38], [2.23, 5.56, 27.05], [0.86, 2.11, 27.01], [3.28, 8.67, 43.56], [4.35, 1.03, 43.69], [4.36, 1.03, 40.37], [3.28, 8.67, 40.33], [3.28, 8.67, 37.04], [4.35, 1.03, 37.04], [4.35, 1.03, 33.72], [3.28, 8.67, 33.72], [3.31, 8.7, 30.46], [4.34, 1.06, 30.39], [4.21, 1.11, 27.03], [3.51, 8.84, 27.27], [7.57, 10.85, 43.56], [8.64, 3.21, 43.69], [8.64, 3.22, 40.37], [7.56, 10.86, 40.33], [7.56, 10.86, 37.04], [8.63, 3.21, 37.04], [8.63, 3.21, 33.72], [7.56, 10.86, 33.72], [7.59, 10.88, 30.39], [8.61, 3.25, 30.32], [8.44, 3.14, 26.86], [7.82, 10.67, 27.14], [9.71, 6.49, 43.56], [0.07, 9.76, 43.69], [0.08, 9.77, 40.37], [9.71, 6.49, 40.33], [9.7, 6.49, 37.04], [0.07, 9.76, 37.04], [0.07, 9.76, 33.72], [9.7, 6.49, 33.72], [9.71, 6.47, 30.42], [0.08, 9.72, 30.41], [0.28, 9.76, 27.08], [9.82, 6.5, 26.44], [5.43, 4.3, 43.56], [6.5, 7.58, 43.69], [6.5, 7.58, 40.37], [5.42, 4.3, 40.33], [5.42, 4.31, 37.04], [6.49, 7.58, 37.04], [6.49, 7.58, 33.72], [5.42, 4.31, 33.72], [5.39, 4.27, 30.39], [6.55, 7.54, 30.51], [6.5, 7.55, 27.33], [5.24, 4.24, 27.08]], "largest_force_eV_per_A": 0.058}, "run_times": ["structure search with the learned potential PET-MAD and D3 (252 atoms): 552 s on 16 vCPUs (AMD EPYC).", "r²SCAN+rVV10 potentials and edges of a bulk crystal in our DFT code, 2 runs (2 to 6 atoms): 7 s each on 16 vCPUs (AMD EPYC, Intel Xeon).", "HSE06 band edges of a bulk crystal in our DFT code, 2 runs (2 to 6 atoms): 7 to 8 s each on 16 vCPUs (AMD EPYC).", "r²SCAN+rVV10 relaxation of a slab in our DFT code, 3 runs (60 to 252 atoms): 53 to 1,024 s each on 16 vCPUs (AMD EPYC, Intel Xeon).", "r²SCAN+rVV10 single point of a slab in our DFT code, 3 runs (60 to 252 atoms): 19 to 257 s each on 16 vCPUs (AMD EPYC)."]}